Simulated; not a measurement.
{"formula": "NaAcCr2O8", "space_group": "I-4m2", "property": "Bader charges", "method": {"name": "r²SCAN, with Bader's analysis of the density", "program": "our DFT code", "known_error": "In our tests on over 100 crystals, our DFT code's and VASP's mean charges of an element differed by 0.01 e in the median, and by about 0.3 e at most, in perchlorates, where our DFT code's match a calculation with all the electrons."}, "notes": ["A Bader charge is not an oxidation state: in a salt it's usually smaller, and in an alloy it also counts how the atoms share the space.", "Our own script averages the atoms' charges, and gives any maximum of the density on a bond between two like atoms of a non-metal or metalloid to those atoms.", "The values leave out spin–orbit coupling.", "The remaining notes are on the crystal's structure and ground state.", "In a chromate or an alkali metal's vanadate, the gap in r²SCAN can be too wide, as four were by 15 to 23% in our tests."], "structure": {"cell": {"a": 7.496, "c": 6.571}, "sites": [["Na", "2a", 0, 0, 0], ["Cr", "2b", 0, 0, 0.5], ["Cr", "2c", 0, 0.5, 0.25], ["Ac", "2d", 0, 0.5, 0.75], ["O", "8i", 0.175, 0, 0.3508], ["O", "8i", 0.3269, 0, 0.9035]], "relaxed_in": "r²SCAN", "starting_structure": "a guess, made by putting other elements into another crystal's structure, and relaxing or resizing it with learned potentials"}, "values": {"mean_charges_e": {"Na": 0.92, "Cr": 2.2, "Ac": 2.41, "O": -0.97}, "mean_basin_volumes_Å3": {"Na": 9.0, "Cr": 7.1, "Ac": 21.1, "O": 17.5}}, "ground_state": {"method": "r²SCAN", "program": "our DFT code", "energy_above_hull_meV_per_atom": 0, "magnetic_order": "none"}, "run_times": {"this_property": ["Our DFT code, r²SCAN single point with Bader charges (12 atoms, 6×6×6 k-mesh): 37 s on 4 vCPUs (Intel Xeon)."]}}